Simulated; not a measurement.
{"material": "Pnma GaO₂H(100) on Cm B₄C(010)", "family": "junctions of semiconductors and insulators", "design": {"substrate": "B4C", "film": "GaO2H", "fit": 1}, "method": "One abrupt interface between two stoichiometric slabs in vacuum, at 0 K, with the film strained to the substrate. Indices are on the axes of each space group's standard setting. Each crystal was relaxed beforehand in r²SCAN+rVV10 in VASP. The learned potential PET-MAD ranked its faces and endings, and with D3 chose the arrangement, and but for magnetic metals and some other magnets set the film's thinning and inner displacements and each slab's far face, which DFT holds as they are. r²SCAN+rVV10 in our DFT code (PAW, 480 eV, dipole correction) relaxed up to 6 Å on each side of the interface, and the same atoms of each slab alone, for up to three pairs of endings. The values are those of the pair with the highest work of separation less the cost of its two cuts, which is the potential's less what the bare slabs gain in DFT. Band edges are those of the unstrained bulk crystals in HSE06, plus any spin–orbit shift from r²SCAN in VASP, lined up by the atoms' potentials in each slab's middle, and followed to the interface along any field there.", "check_against_measurements": {"summary": "The valence offsets were compared with published measurements on 103 pairs, whatever face was measured, and the conduction offsets on 40, many of them derived from measured gaps. They were 0.91 and 0.93 eV off (root mean square). Half of the valence offsets were within 0.38 eV, but 19 missed by over 1 eV, and the worst by 3.9 eV. Sorted afterwards, those with a face that is said to be made neutral by a partly filled plane, or with a warning of a field, did no better than predicting no change, and those with a gap of over 6 eV were about 1.2 eV off. The work and the dipole are unchecked. About a fifth of the library was added after this comparison: most of its magnets, ordered alloys and semimetals, every crystal of over 24 atoms, and those with Pr, Nd or a noble gas.", "properties": {"valence offset": {"bar": "missed, with a mean error in a change of 0.92 eV, against a bar of 0.35 and 1.76 for predicting no change", "least_change_taken_as_resolved": "0.95 eV"}, "conduction offset": {"bar": "missed, with a mean error in a change of 0.70 eV, against a bar of 0.35 and 1.42 for predicting no change", "least_change_taken_as_resolved": "0.95 eV"}}}, "warnings": ["B₄C is a small ordered cell, which stands for a crystal whose mixed atoms are usually disordered. Its gap and band edges may differ from a random one's by a few tenths of an eV.", "Real boron carbide's gap is much narrower than any ordered cell's.", "Nothing tests how far the two crystals would react in time, or whether this interface could be grown. Other faces, endings or oxygen contents can give very different values."], "caution": "Some of these results are doubtful; see the notes after them.", "substrate": {"formula": "B4C", "space_group": "Cm", "lattice_lengths_A": [8.747, 5.592, 5.041], "face": "(010)", "cells_in_the_ending": 1, "outer_planes_before_relaxing": "B₂, B₂ at 0.5 Å, B₄C₃ at 1.4 Å, B₂ at 2.3 Å", "on_the_relaxed_bare_face": "each element's outermost atom lies at a depth of 0.0 Å for B and 1.3 Å for C", "hse06_gap_eV": 3.78, "r2scan_rvv10_gap_without_spin_orbit_coupling_eV": 3.19, "spin_orbit_coupling_included": false, "bare_ionisation_energy_eV": 6.18, "bare_electron_affinity_eV": 2.39}, "film": {"formula": "GaO2H", "space_group": "Pnma", "lattice_lengths_A": [9.763, 2.968, 4.479], "face": "(100)", "cells_in_the_ending": 1, "outer_planes_before_relaxing": "O, H at 0.3 Å, Ga at 0.8 Å, O at 1.3 Å", "on_the_relaxed_bare_face": "each element's outermost atom lies at a depth of 0.0 Å for O, 0.2 Å for H and 1.0 Å for Ga", "note": "The lattice lengths are the unstrained crystal's, and the bare levels the strained film's.", "hse06_gap_eV": 5.52, "r2scan_rvv10_gap_without_spin_orbit_coupling_eV": 4.35, "spin_orbit_coupling_included": true, "bare_ionisation_energy_eV": 8.75, "bare_electron_affinity_eV": 3.23}, "fit": "6 cells of GaO₂H(100) on 2 of B₄C(010), with [001] along [100], in 77.3 Å² and 372 atoms; the film is strained by +1.3% and −4.3% in the plane and +1.4% along its normal", "values": {"valence_offset_eV": -3.42, "conduction_offset_eV": -1.68, "work_of_separation_J_per_m2": 3.28, "shortest_distance_across_A": 1.1, "interface_dipole_eV": -0.85, "alignment": "staggered (type II), with the lower conduction edge in GaO₂H and the higher valence edge in B₄C"}, "standard_errors": {}, "definitions": {"valence_offset_eV": "The film's valence edge less the substrate's.", "conduction_offset_eV": "The film's conduction edge less the substrate's.", "work_of_separation_J_per_m2": "The energy to part the interface into two relaxed slabs, with the film still strained.", "shortest_distance_across_A": "The shortest distance between an atom of the substrate and one of the film.", "interface_dipole_eV": "How far joining raises the film's levels against the substrate's, from where a common vacuum level puts them."}, "search": ["the learned potential PET-MAD, with D3's dispersion, relaxed 32 placings of 2 pairs of endings, and has a work of separation of 3.39 J/m² for this one", "B₄C ends, before relaxing and in one cell of its face, in B₂, B₂ at 0.5 Å, B₄C₃ at 1.4 Å, B₂ at 2.3 Å", "GaO₂H ends, before relaxing and in one cell of its face, in O, H at 0.3 Å, Ga at 0.8 Å, O at 1.3 Å"], "other_endings": [], "bonding": "shortest distance across 1.10 Å (H–C, the film's atom first); contacts within 1.17 times their covalent radii and 0.7 Å of both atoms' shortest: H–C 2.6 per nm² at 1.10 Å, O–B 9.1 per nm² at 1.38–1.51 Å, Ga–B 3.9 per nm² at 2.01–2.08 Å", "structure": {"cell_A": [[-4.211, 7.666, 0.0], [-5.872, -7.666, 0.0], [0.0, 0.0, 50.4]], "symbols": "B B B B B B B B C C C B B B B B B B B B B B B C C C B B B B B B B B B B B B C C C B B B B B B B B B B B B C C C B B B B B B B B B B B B C C C B B B B B B B B B B B B C C C B B B B B B B B B B B B C C C B B B B B B B B B B B B C C C B B B B B B B B B B B B C C C B B B B B B B B B B B B C C C B B B B B B B B B B B B C C C B B B B B B B B B B B B C C C B B B B O H Ga O O Ga H O O H Ga O O Ga H O O H Ga O O Ga H O O H Ga O O Ga H O O H Ga O O Ga H O O H Ga O O Ga H O O H Ga O O Ga H O O H Ga O O Ga H O O H Ga O O Ga H O O H Ga O O Ga H O O H Ga O O Ga H O O H Ga O O Ga H O O H Ga O O Ga H O O H Ga O O Ga H O O H Ga O O Ga H O O H Ga O O Ga H O O H Ga O O Ga H O O H Ga O O Ga H O O H Ga O O Ga H O O H Ga O O Ga H O O H Ga O O Ga H O O H Ga O O Ga H O O H Ga O O Ga H O O H Ga O O Ga H O", "substrate_atoms": 180, "positions_from_the_learned_potential_A": [[-7.91, -2.79, 6.94], [-6.5, -1.96, 6.93], [-6.5, -3.5, 7.47], [-7.9, -1.26, 7.48], [-2.15, 3.76, 8.24], [-5.41, -2.39, 8.25], [-6.35, -0.84, 8.23], [-1.74, 1.48, 8.0], [-2.98, 5.3, 8.27], [-0.73, 0.56, 8.36], [-2.77, 2.39, 8.35], [-7.94, -1.08, 9.19], [-6.45, -3.66, 9.19], [-5.83, -6.65, 9.6], [-3.51, 1.91, 9.61], [-6.44, -1.91, 9.68], [-7.95, -2.82, 9.69], [-3.52, 0.2, 10.15], [-5.84, -4.94, 10.16], [-5.05, 0.01, 11.05], [-2.5, 1.41, 11.05], [-3.47, 2.93, 11.05], [-3.87, 5.32, 11.1], [-0.86, 1.5, 11.06], [-2.79, 4.38, 11.05], [-5.77, -1.41, 11.05], [-5.84, -4.93, 11.95], [-3.51, 0.19, 11.96], [-7.94, -2.82, 12.41], [-6.44, -1.91, 12.42], [-3.51, 1.92, 12.47], [-5.83, -6.65, 12.49], [-6.45, -3.64, 12.94], [-7.95, -1.1, 12.95], [-2.11, 3.83, 13.85], [-5.44, -2.41, 13.85], [-6.41, -0.89, 13.85], [-1.78, 1.49, 13.85], [-2.96, 5.34, 13.85], [-0.69, 0.56, 13.85], [-2.85, 2.44, 13.85], [-7.95, -1.1, 14.75], [-6.45, -3.64, 14.76], [-5.83, -6.65, 15.21], [-3.51, 1.92, 15.22], [-6.44, -1.91, 15.27], [-7.94, -2.82, 15.28], [-3.51, 0.19, 15.73], [-5.84, -4.93, 15.74], [-5.04, -0.0, 16.64], [-2.51, 1.42, 16.64], [-3.47, 2.94, 16.64], [-3.89, 5.32, 16.64], [-0.86, 1.51, 16.64], [-2.8, 4.39, 16.64], [-5.78, -1.4, 16.64], [-5.84, -4.93, 17.54], [-3.51, 0.19, 17.55], [-7.94, -2.82, 18.0], [-6.44, -1.91, 18.02], [-3.51, 1.92, 18.07], [-5.83, -6.65, 18.08], [-6.45, -3.64, 18.53], [-7.95, -1.1, 18.54], [-2.13, 3.84, 19.43], [-5.44, -2.42, 19.44], [-6.4, -0.91, 19.44], [-1.78, 1.47, 19.4], [-2.97, 5.34, 19.44], [-0.7, 0.54, 19.42], [-2.85, 2.43, 19.44], [-7.92, -1.11, 20.35], [-6.48, -3.64, 20.31], [-5.85, -6.69, 20.78], [-3.52, 1.91, 20.8], [-6.4, -1.97, 20.89], [-7.98, -2.82, 20.89], [-3.56, 0.19, 21.22], [-5.86, -4.91, 21.23], [-5.16, -0.03, 22.12], [-2.53, 1.35, 22.2], [-3.43, 2.9, 22.3], [-3.7, 5.27, 22.94], [-0.87, 1.48, 22.16], [-2.86, 4.33, 22.13], [-5.7, -1.52, 22.23], [-5.89, -4.9, 22.97], [-3.63, 0.13, 22.96], [-3.5, 1.72, 23.65], [-5.89, -6.52, 23.57], [-2.87, -2.79, 6.94], [-5.67, 5.7, 6.93], [-5.67, 4.17, 7.47], [-2.86, -1.26, 7.48], [-7.19, 3.76, 8.24], [-4.58, 5.27, 8.25], [-1.31, -0.84, 8.23], [-6.78, 1.48, 8.0], [-3.81, -2.36, 8.27], [-5.77, 0.56, 8.36], [-7.81, 2.39, 8.35], [-2.9, -1.08, 9.19], [-5.62, 4.01, 9.19], [-5.0, 1.02, 9.6], [-8.55, 1.91, 9.61], [-5.61, 5.76, 9.68], [-2.91, -2.82, 9.69], [-8.56, 0.2, 10.15], [-5.0, 2.72, 10.16], [-5.88, -7.66, 11.05], [-7.54, 1.41, 11.05], [-4.3, -4.74, 11.05], [-4.7, -2.35, 11.1], [-5.9, 1.5, 11.06], [-3.62, -3.28, 11.05], [-4.94, 6.26, 11.05], [-5.01, 2.73, 11.95], [-8.55, 0.19, 11.96], [-2.9, -2.82, 12.41], [-5.61, 5.76, 12.42], [-8.55, 1.92, 12.47], [-5.0, 1.02, 12.49], [-5.62, 4.02, 12.94], [-2.91, -1.1, 12.95], [-7.15, 3.83, 13.85], [-4.61, 5.25, 13.85], [-1.37, -0.89, 13.85], [-6.82, 1.49, 13.85], [-3.79, -2.33, 13.85], [-5.73, 0.56, 13.85], [-7.89, 2.44, 13.85], [-2.91, -1.1, 14.75], [-5.62, 4.02, 14.76], [-5.0, 1.02, 15.21], [-8.55, 1.92, 15.22], [-5.61, 5.76, 15.27], [-2.9, -2.82, 15.28], [-8.55, 0.19, 15.73], [-5.01, 2.73, 15.74], [-4.21, 7.66, 16.64], [-7.55, 1.42, 16.64], [-4.3, -4.73, 16.64], [-4.72, -2.35, 16.64], [-5.9, 1.51, 16.64], [-3.63, -3.28, 16.64], [-4.95, 6.27, 16.64], [-5.01, 2.73, 17.54], [-8.55, 0.19, 17.55], [-2.9, -2.82, 18.0], [-5.61, 5.76, 18.02], [-8.55, 1.92, 18.07], [-5.0, 1.02, 18.08], [-5.62, 4.02, 18.53], [-2.91, -1.1, 18.54], [-7.14, 3.83, 19.43], [-4.6, 5.25, 19.46], [-1.35, -0.92, 19.46], [-6.84, 1.47, 19.36], [-3.79, -2.34, 19.42], [-5.75, 0.56, 19.41], [-7.89, 2.44, 19.43], [-2.89, -1.1, 20.32], [-5.62, 4.02, 20.37], [-5.05, 1.05, 20.77], [-8.56, 1.91, 20.77], [-5.54, 5.73, 20.92], [-2.9, -2.8, 20.86], [-8.55, 0.18, 21.33], [-5.01, 2.75, 21.38], [-4.19, 7.61, 22.25], [-7.58, 1.51, 22.18], [-4.36, -4.64, 22.12], [-4.24, -2.03, 22.76], [-5.97, 1.49, 22.2], [-3.73, -3.26, 22.05], [-4.83, 6.16, 22.32], [-5.01, 2.59, 23.18], [-8.53, 0.33, 23.12], [-4.37, -5.6, 23.54], [-5.07, 0.9, 23.57], [-3.11, 2.04, 43.47], [-3.56, 2.89, 43.26], [-6.17, 4.5, 42.46], [-4.28, 4.08, 42.06], [-4.59, 1.56, 40.88], [-3.77, 3.22, 40.42], [-6.07, 4.37, 39.9], [-5.6, 3.55, 39.55], [-3.48, 2.6, 38.45], [-3.03, 1.77, 38.08], [-5.33, 2.93, 37.6], [-4.51, 4.58, 37.08], [-4.79, 2.02, 35.97], [-2.95, 1.66, 35.46], [-5.43, 3.06, 34.98], [-5.88, 3.88, 34.6], [-3.23, 2.27, 33.5], [-3.67, 3.09, 33.13], [-6.14, 4.48, 32.65], [-4.31, 4.11, 32.14], [-4.59, 1.56, 31.02], [-3.77, 3.21, 30.51], [-6.07, 4.37, 30.02], [-5.61, 3.54, 29.65], [-3.45, 2.54, 28.56], [-3.04, 1.71, 28.21], [-5.32, 2.9, 27.78], [-4.46, 4.52, 27.24], [-4.78, 1.95, 26.23], [-2.96, 1.75, 25.55], [-5.38, 2.97, 24.99], [-5.62, 3.46, 24.17], [-5.22, 5.87, 43.47], [-1.45, -0.95, 43.26], [-4.06, 0.67, 42.46], [-2.18, 0.24, 42.06], [-2.49, -2.27, 40.88], [-1.67, -0.62, 40.42], [-3.97, 0.53, 39.9], [-3.5, -0.29, 39.55], [-1.38, -1.24, 38.45], [-5.14, 5.6, 38.08], [-3.22, -0.9, 37.6], [-2.4, 0.75, 37.08], [-2.68, -1.81, 35.97], [-5.06, 5.49, 35.46], [-3.32, -0.78, 34.98], [-3.77, 0.05, 34.6], [-5.33, 6.1, 33.5], [-1.57, -0.74, 33.13], [-4.04, 0.65, 32.65], [-2.2, 0.28, 32.14], [-2.48, -2.27, 31.02], [-1.66, -0.63, 30.51], [-3.96, 0.53, 30.02], [-3.51, -0.29, 29.65], [-1.42, -1.23, 28.52], [-5.14, 5.61, 28.22], [-3.23, -0.9, 27.64], [-2.38, 0.72, 27.08], [-2.64, -2.0, 26.0], [-5.07, 5.42, 25.76], [-1.44, -1.44, 23.01], [-3.43, -1.19, 23.51], [-5.77, 0.76, 43.47], [-6.22, 1.61, 43.26], [-4.61, -4.44, 42.46], [-6.94, 2.8, 42.06], [-7.25, 0.28, 40.88], [-6.43, 1.94, 40.42], [-4.52, -4.58, 39.9], [-8.26, 2.27, 39.55], [-6.14, 1.32, 38.45], [-5.69, 0.49, 38.08], [-7.99, 1.66, 37.6], [-7.17, 3.3, 37.08], [-7.45, 0.74, 35.97], [-5.61, 0.38, 35.46], [-8.09, 1.78, 34.98], [-4.32, -5.07, 34.6], [-5.88, 0.99, 33.5], [-6.33, 1.82, 33.13], [-4.59, -4.46, 32.65], [-6.97, 2.83, 32.14], [-7.25, 0.28, 31.02], [-6.42, 1.93, 30.51], [-4.51, -4.58, 30.02], [-8.27, 2.27, 29.65], [-6.15, 1.29, 28.59], [-5.73, 0.48, 28.21], [-8.02, 1.64, 27.81], [-7.16, 3.25, 27.24], [-7.42, 0.69, 26.25], [-5.62, 0.42, 25.51], [-7.79, 1.7, 25.43], [-8.09, 2.47, 24.82], [-3.67, -3.08, 43.47], [-4.11, -2.23, 43.26], [-6.72, -0.61, 42.46], [-4.84, -1.03, 42.06], [-5.15, -3.55, 40.88], [-4.33, -1.9, 40.42], [-6.63, -0.74, 39.9], [-6.16, -1.56, 39.55], [-4.04, -2.52, 38.45], [-3.58, -3.34, 38.08], [-5.88, -2.18, 37.6], [-5.06, -0.53, 37.08], [-5.34, -3.09, 35.97], [-3.51, -3.46, 35.46], [-5.98, -2.05, 34.98], [-6.43, -1.23, 34.6], [-3.78, -2.84, 33.5], [-4.23, -2.02, 33.13], [-6.7, -0.63, 32.65], [-4.86, -1.0, 32.14], [-5.14, -3.55, 31.02], [-4.32, -1.9, 30.51], [-6.62, -0.74, 30.02], [-6.16, -1.57, 29.65], [-4.04, -2.52, 28.48], [-3.52, -3.34, 28.18], [-5.89, -2.24, 27.65], [-5.04, -0.61, 27.02], [-5.41, -3.09, 25.91], [-3.66, -3.54, 25.73], [-6.42, -1.36, 23.09], [-7.84, -0.75, 23.9], [-8.43, -0.52, 43.47], [-8.88, 0.33, 43.26], [-1.4, 1.95, 42.46], [-5.39, -6.15, 42.06], [-4.04, 6.67, 40.88], [-9.09, 0.66, 40.42], [-1.31, 1.81, 39.9], [-0.84, 0.99, 39.55], [-8.8, 0.04, 38.45], [-8.35, -0.79, 38.08], [-0.56, 0.38, 37.6], [-5.61, -5.64, 37.08], [-4.23, 7.13, 35.97], [-8.27, -0.9, 35.46], [-0.66, 0.5, 34.98], [-1.11, 1.32, 34.6], [-8.54, -0.29, 33.5], [-8.99, 0.54, 33.13], [-1.38, 1.93, 32.65], [-5.41, -6.11, 32.14], [-4.03, 6.67, 31.02], [-9.08, 0.65, 30.51], [-1.3, 1.81, 30.02], [-0.85, 0.99, 29.65], [-8.8, -0.04, 28.58], [-8.36, -0.84, 28.22], [-0.58, 0.44, 27.77], [-5.61, -5.63, 27.27], [-4.21, 7.04, 26.2], [-8.33, -0.86, 25.69], [-0.5, 0.41, 25.38], [-0.75, 1.17, 24.77], [-6.33, -4.35, 43.47], [-6.77, -3.5, 43.26], [-3.51, 5.78, 42.46], [-7.49, -2.31, 42.06], [-1.93, 2.84, 40.88], [-6.98, -3.17, 40.42], [-3.41, 5.65, 39.9], [-2.94, 4.82, 39.55], [-6.7, -3.79, 38.45], [-6.24, -4.62, 38.08], [-2.67, 4.21, 37.6], [-7.72, -1.81, 37.08], [-2.13, 3.3, 35.97], [-6.16, -4.73, 35.46], [-2.77, 4.33, 34.98], [-3.22, 5.16, 34.6], [-6.44, -4.12, 33.5], [-6.89, -3.3, 33.13], [-3.49, 5.76, 32.65], [-7.52, -2.28, 32.14], [-1.93, 2.84, 31.02], [-6.98, -3.18, 30.51], [-3.41, 5.64, 30.02], [-2.95, 4.82, 29.65], [-6.7, -3.83, 28.45], [-6.14, -4.82, 27.89], [-2.59, 4.15, 27.71], [-7.7, -1.86, 27.09], [-2.2, 3.45, 25.88], [-6.51, -4.19, 24.86], [-3.15, 4.31, 24.72], [-3.73, 5.05, 24.42]], "relaxed_positions_A": [[-7.91, -2.79, 6.94], [-6.5, -1.96, 6.93], [-6.5, -3.5, 7.47], [-7.9, -1.26, 7.48], [-2.15, 3.76, 8.24], [-5.41, -2.39, 8.25], [-6.35, -0.84, 8.23], [-1.74, 1.48, 8.0], [-2.98, 5.3, 8.27], [-0.73, 0.56, 8.36], [-2.77, 2.39, 8.35], [-7.94, -1.08, 9.19], [-6.45, -3.66, 9.19], [-5.83, -6.65, 9.6], [-3.51, 1.91, 9.61], [-6.44, -1.91, 9.68], [-7.95, -2.82, 9.69], [-3.52, 0.2, 10.15], [-5.84, -4.94, 10.16], [-5.05, 0.01, 11.05], [-2.5, 1.41, 11.05], [-3.47, 2.93, 11.05], [-3.87, 5.32, 11.1], [-0.86, 1.5, 11.06], [-2.79, 4.38, 11.05], [-5.77, -1.41, 11.05], [-5.84, -4.93, 11.95], [-3.51, 0.19, 11.96], [-7.94, -2.82, 12.41], [-6.44, -1.91, 12.42], [-3.51, 1.92, 12.47], [-5.83, -6.65, 12.49], [-6.45, -3.64, 12.94], [-7.95, -1.1, 12.95], [-2.11, 3.83, 13.85], [-5.44, -2.41, 13.85], [-6.41, -0.89, 13.85], [-1.78, 1.49, 13.85], [-2.96, 5.34, 13.85], [-0.69, 0.56, 13.85], [-2.85, 2.44, 13.85], [-7.95, -1.1, 14.75], [-6.45, -3.64, 14.76], [-5.83, -6.65, 15.21], [-3.51, 1.92, 15.22], [-6.44, -1.91, 15.27], [-7.94, -2.82, 15.28], [-3.51, 0.19, 15.73], [-5.84, -4.93, 15.74], [-5.04, -0.0, 16.64], [-2.51, 1.42, 16.64], [-3.47, 2.94, 16.64], [-3.89, 5.32, 16.64], [-0.86, 1.51, 16.64], [-2.8, 4.39, 16.64], [-5.78, -1.4, 16.64], [-5.84, -4.93, 17.54], [-3.51, 0.19, 17.55], [-7.94, -2.82, 18.0], [-6.44, -1.91, 18.02], [-3.51, 1.92, 18.07], [-5.83, -6.65, 18.08], [-6.45, -3.64, 18.53], [-7.95, -1.1, 18.54], [-2.12, 3.85, 19.44], [-5.44, -2.42, 19.44], [-6.41, -0.91, 19.45], [-1.8, 1.49, 19.42], [-2.96, 5.35, 19.46], [-0.71, 0.56, 19.42], [-2.86, 2.45, 19.44], [-7.91, -1.11, 20.37], [-6.47, -3.65, 20.32], [-5.84, -6.67, 20.77], [-3.54, 1.94, 20.81], [-6.38, -1.96, 20.89], [-7.96, -2.83, 20.93], [-3.56, 0.21, 21.23], [-5.88, -4.92, 21.25], [-5.11, -0.03, 22.12], [-2.54, 1.37, 22.2], [-3.45, 2.93, 22.3], [-3.81, 5.27, 22.9], [-0.89, 1.48, 22.15], [-2.85, 4.37, 22.21], [-5.61, -1.52, 22.21], [-5.89, -4.94, 23.0], [-3.6, 0.13, 22.99], [-3.51, 1.74, 23.64], [-5.94, -6.57, 23.56], [-2.87, -2.79, 6.94], [-5.67, 5.7, 6.93], [-5.67, 4.17, 7.47], [-2.86, -1.26, 7.48], [-7.19, 3.76, 8.24], [-4.58, 5.27, 8.25], [-1.31, -0.84, 8.23], [-6.78, 1.48, 8.0], [-3.81, -2.36, 8.27], [-5.77, 0.56, 8.36], [-7.81, 2.39, 8.35], [-2.9, -1.08, 9.19], [-5.62, 4.01, 9.19], [-5.0, 1.02, 9.6], [-8.55, 1.91, 9.61], [-5.61, 5.76, 9.68], [-2.91, -2.82, 9.69], [-8.56, 0.2, 10.15], [-5.0, 2.72, 10.16], [-5.88, -7.66, 11.05], [-7.54, 1.41, 11.05], [-4.3, -4.74, 11.05], [-4.7, -2.35, 11.1], [-5.9, 1.5, 11.06], [-3.62, -3.28, 11.05], [-4.94, 6.26, 11.05], [-5.01, 2.73, 11.95], [-8.55, 0.19, 11.96], [-2.9, -2.82, 12.41], [-5.61, 5.76, 12.42], [-8.55, 1.92, 12.47], [-5.0, 1.02, 12.49], [-5.62, 4.02, 12.94], [-2.91, -1.1, 12.95], [-7.15, 3.83, 13.85], [-4.61, 5.25, 13.85], [-1.37, -0.89, 13.85], [-6.82, 1.49, 13.85], [-3.79, -2.33, 13.85], [-5.73, 0.56, 13.85], [-7.89, 2.44, 13.85], [-2.91, -1.1, 14.75], [-5.62, 4.02, 14.76], [-5.0, 1.02, 15.21], [-8.55, 1.92, 15.22], [-5.61, 5.76, 15.27], [-2.9, -2.82, 15.28], [-8.55, 0.19, 15.73], [-5.01, 2.73, 15.74], [-4.21, 7.66, 16.64], [-7.55, 1.42, 16.64], [-4.3, -4.73, 16.64], [-4.72, -2.35, 16.64], [-5.9, 1.51, 16.64], [-3.63, -3.28, 16.64], [-4.95, 6.27, 16.64], [-5.01, 2.73, 17.54], [-8.55, 0.19, 17.55], [-2.9, -2.82, 18.0], [-5.61, 5.76, 18.02], [-8.55, 1.92, 18.07], [-5.0, 1.02, 18.08], [-5.62, 4.02, 18.53], [-2.91, -1.1, 18.54], [-7.14, 3.84, 19.43], [-4.61, 5.26, 19.47], [-1.37, -0.9, 19.45], [-6.84, 1.48, 19.4], [-3.79, -2.33, 19.43], [-5.76, 0.56, 19.41], [-7.89, 2.44, 19.43], [-2.9, -1.09, 20.33], [-5.63, 4.03, 20.38], [-5.05, 1.04, 20.76], [-8.57, 1.92, 20.77], [-5.58, 5.76, 20.92], [-2.92, -2.8, 20.87], [-8.55, 0.2, 21.32], [-5.04, 2.75, 21.37], [-4.19, 7.62, 22.21], [-7.58, 1.47, 22.2], [-4.36, -4.67, 22.15], [-4.18, -2.03, 22.78], [-5.95, 1.47, 22.21], [-3.74, -3.29, 22.12], [-4.91, 6.22, 22.32], [-5.04, 2.6, 23.18], [-8.55, 0.29, 23.15], [-4.4, -5.64, 23.57], [-5.06, 0.89, 23.58], [-3.02, 2.09, 43.49], [-3.47, 2.94, 43.29], [-6.08, 4.56, 42.49], [-4.19, 4.13, 42.09], [-4.5, 1.62, 40.9], [-3.68, 3.27, 40.44], [-5.98, 4.42, 39.93], [-5.51, 3.6, 39.58], [-3.39, 2.65, 38.48], [-2.94, 1.82, 38.11], [-5.24, 2.99, 37.62], [-4.42, 4.64, 37.11], [-4.7, 2.08, 35.99], [-2.86, 1.71, 35.48], [-5.34, 3.11, 35.01], [-5.79, 3.93, 34.63], [-3.14, 2.32, 33.53], [-3.58, 3.15, 33.15], [-6.06, 4.54, 32.67], [-4.22, 4.17, 32.17], [-4.5, 1.61, 31.05], [-3.68, 3.26, 30.54], [-5.98, 4.42, 30.05], [-5.52, 3.6, 29.68], [-3.35, 2.62, 28.61], [-2.96, 1.79, 28.25], [-5.22, 2.96, 27.78], [-4.35, 4.57, 27.26], [-4.67, 2.06, 26.26], [-2.8, 1.79, 25.52], [-5.38, 2.97, 25.01], [-5.7, 3.42, 24.18], [-5.13, 5.92, 43.49], [-1.36, -0.89, 43.29], [-3.97, 0.73, 42.49], [-2.09, 0.3, 42.09], [-2.4, -2.22, 40.9], [-1.58, -0.56, 40.44], [-3.88, 0.59, 39.93], [-3.41, -0.23, 39.58], [-1.29, -1.18, 38.48], [-5.05, 5.66, 38.11], [-3.13, -0.84, 37.62], [-2.31, 0.8, 37.11], [-2.59, -1.76, 35.99], [-4.97, 5.54, 35.48], [-3.23, -0.72, 35.01], [-3.68, 0.1, 34.63], [-5.24, 6.16, 33.53], [-1.48, -0.68, 33.15], [-3.95, 0.7, 32.67], [-2.11, 0.33, 32.17], [-2.39, -2.22, 31.05], [-1.57, -0.57, 30.54], [-3.87, 0.59, 30.05], [-3.42, -0.23, 29.68], [-1.34, -1.2, 28.58], [-5.04, 5.67, 28.28], [-3.16, -0.87, 27.63], [-2.3, 0.75, 27.1], [-2.57, -1.97, 26.04], [-5.0, 5.48, 25.79], [-1.49, -1.36, 23.06], [-3.41, -1.19, 23.55], [-5.68, 0.81, 43.49], [-6.13, 1.66, 43.29], [-4.52, -4.38, 42.49], [-6.85, 2.85, 42.09], [-7.16, 0.34, 40.9], [-6.34, 1.99, 40.44], [-4.43, -4.52, 39.93], [-8.17, 2.32, 39.58], [-6.05, 1.37, 38.48], [-5.6, 0.55, 38.11], [-7.9, 1.71, 37.62], [-7.08, 3.36, 37.11], [-7.36, 0.8, 35.99], [-5.52, 0.43, 35.48], [-8.0, 1.83, 35.01], [-4.24, -5.01, 34.63], [-5.8, 1.05, 33.53], [-6.24, 1.87, 33.15], [-4.5, -4.41, 32.67], [-6.88, 2.89, 32.17], [-7.16, 0.34, 31.05], [-6.34, 1.98, 30.54], [-4.42, -4.52, 30.05], [-8.18, 2.32, 29.68], [-6.05, 1.34, 28.64], [-5.62, 0.53, 28.27], [-7.89, 1.7, 27.83], [-7.08, 3.32, 27.23], [-7.29, 0.78, 26.26], [-5.49, 0.5, 25.56], [-7.72, 1.76, 25.4], [-8.12, 2.53, 24.82], [-3.58, -3.02, 43.49], [-4.02, -2.17, 43.29], [-6.63, -0.55, 42.49], [-4.75, -0.98, 42.09], [-5.06, -3.5, 40.9], [-4.24, -1.84, 40.44], [-6.54, -0.69, 39.93], [-6.07, -1.51, 39.58], [-3.95, -2.46, 38.48], [-3.49, -3.29, 38.11], [-5.79, -2.12, 37.62], [-4.97, -0.47, 37.11], [-5.25, -3.03, 35.99], [-3.42, -3.4, 35.48], [-5.89, -2.0, 35.01], [-6.34, -1.18, 34.63], [-3.69, -2.79, 33.53], [-4.14, -1.96, 33.15], [-6.61, -0.57, 32.67], [-4.77, -0.94, 32.17], [-5.05, -3.5, 31.05], [-4.23, -1.85, 30.54], [-6.53, -0.69, 30.05], [-6.08, -1.51, 29.68], [-3.96, -2.46, 28.53], [-3.48, -3.28, 28.21], [-5.8, -2.21, 27.65], [-4.97, -0.56, 27.09], [-5.34, -2.99, 25.86], [-3.57, -3.5, 25.68], [-6.3, -1.66, 23.06], [-7.94, -0.67, 23.99], [-8.34, -0.46, 43.49], [-8.79, 0.38, 43.29], [-1.31, 2.0, 42.49], [-5.3, -6.09, 42.09], [-3.95, 6.73, 40.9], [-9.0, 0.72, 40.44], [-1.22, 1.87, 39.93], [-0.75, 1.05, 39.58], [-8.71, 0.09, 38.48], [-8.26, -0.73, 38.11], [-0.47, 0.43, 37.62], [-5.52, -5.58, 37.11], [-4.14, 7.19, 35.99], [-8.18, -0.85, 35.48], [-0.57, 0.56, 35.01], [-1.02, 1.38, 34.63], [-8.45, -0.23, 33.53], [-8.9, 0.59, 33.15], [-1.29, 1.98, 32.67], [-5.32, -6.06, 32.17], [-3.95, 6.72, 31.05], [-8.99, 0.71, 30.54], [-1.21, 1.87, 30.05], [-0.76, 1.04, 29.68], [-8.71, 0.05, 28.64], [-8.26, -0.77, 28.32], [-0.52, 0.46, 27.79], [-5.48, -5.64, 27.27], [-4.12, 7.05, 26.29], [-8.22, -0.75, 25.74], [-0.49, 0.31, 25.35], [-0.89, 0.94, 24.7], [-6.24, -4.3, 43.49], [-6.68, -3.45, 43.29], [-3.42, 5.84, 42.49], [-7.41, -2.26, 42.09], [-1.84, 2.89, 40.9], [-6.9, -3.12, 40.44], [-3.32, 5.7, 39.93], [-2.86, 4.88, 39.58], [-6.61, -3.74, 38.48], [-6.15, -4.56, 38.11], [-2.58, 4.27, 37.62], [-7.63, -1.75, 37.11], [-2.04, 3.36, 35.99], [-6.08, -4.68, 35.48], [-2.68, 4.39, 35.01], [-3.13, 5.21, 34.63], [-6.35, -4.07, 33.53], [-6.8, -3.24, 33.15], [-3.4, 5.82, 32.67], [-7.43, -2.22, 32.17], [-1.84, 2.89, 31.05], [-6.89, -3.13, 30.54], [-3.32, 5.7, 30.05], [-2.86, 4.88, 29.68], [-6.6, -3.74, 28.52], [-5.92, -4.86, 27.78], [-2.46, 4.19, 27.71], [-7.61, -1.79, 27.11], [-2.05, 3.47, 25.93], [-6.53, -3.9, 24.69], [-3.2, 4.38, 24.65], [-3.81, 5.11, 24.39]], "largest_force_eV_per_A": 0.109}, "notes_on_the_results": {"warnings": ["Alone, the slab of B₄C has states deep in its gap, as a face that isn't fully reconstructed does. Its bare levels, the dipole and the work may therefore be far from a real surface's, and so may the line-up where the crystals hardly bond.", "The joined cell has next to no gap in r²SCAN, so the offsets depend on how the states there are filled.", "The joined cell has rearranged, moving an atom of H in GaO₂H by 2.8 Å, and another search could end elsewhere.", "The crystals have begun to react or mix, and the values include that. These atoms have lost at least half of their shortest bonds to their own crystal, and are bonded to the other: 2 H of GaO₂H (from O to C), 2 O of GaO₂H (from H to B) and 1 Ga of GaO₂H (from O to B)."]}, "run_times": ["structure search with the learned potential PET-MAD and D3 (372 atoms): 2,353 s on 16 vCPUs (AMD EPYC).", "r²SCAN+rVV10 potentials and edges of a bulk crystal in our DFT code, 2 runs (15 to 16 atoms): 5 to 7 s each on 16 vCPUs (AMD EPYC, Intel Xeon).", "HSE06 band edges of a bulk crystal in our DFT code, 2 runs (15 to 16 atoms): 6 to 7 s each on 16 vCPUs (AMD EPYC).", "r²SCAN+rVV10 relaxation of a slab in our DFT code, 3 runs (180 to 372 atoms): 102 to 2,119 s each on 16 vCPUs (AMD EPYC).", "r²SCAN+rVV10 single point of a slab in our DFT code (372 atoms): 329 s on 60 vCPUs (AMD EPYC).", "r²SCAN+rVV10 single point of a slab in our DFT code, 2 runs (180 to 192 atoms): 100 to 143 s each on 16 vCPUs (AMD EPYC, Intel Xeon)."]}